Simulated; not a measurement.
{"property": "how strain changes a point defect's energies", "host": "zinc-blende InP", "formula": "InP", "defect": "Si on a site of In paired with a vacancy of P", "symbol": "Si_In–v_P", "method": "Plane-wave PAW DFT, in a supercell of 256 sites with one k-point away from Γ, Gaussian smearing of 0.01 eV and no symmetry, at 0 K and without vibrations, dispersion or spin–orbit coupling. Each charge starts from its own lowest site, structure and spin, which a search of many sites, rebonded shapes and random moves had found in r²SCAN and HSE06, without strain and with an older build. Other low shapes or spins were tried again here, and any that came lower was taken. HSE06 relaxed the atoms to 0.005 eV/Å without strain, and to 0.01 at each strain of the series. DD-r²SCAN and r²SCAN each moved the atoms again, without strain. Each method has its own lattice and elastic constants, and its cutoff's middle is 390 eV in HSE06, 450 eV in DD-r²SCAN and 450 eV in r²SCAN. DD-r²SCAN is a dielectric-dependent global hybrid on r²SCAN, whose 10.3% of exact exchange is the inverse of r²SCAN's optical permittivity. Each relaxed cell was searched for lower electronic states, with an open shell's net spin held. A strained one starts from the unstrained structure and magnetic order, so another form may come lower under strain. Dipoles come from the stress less the perfect supercell's, averaged over the defect's own symmetry. Charged formation energies have Kumagai and Oba's correction, with r²SCAN's static permittivity and its slope in the strain. Their dipoles take the band edge's own slope, in place of the program's estimated offset.", "known_error": "Against measurements, and as a share of their mean size, HSE06 missed the volumes of 12 dopants in Si, Ge, GaAs and diamond by 20% on average, the pressure shifts of 16 levels in Si, Ge, GaAs and InP by 19%, and the traceless dipoles of 6 defects in Si and diamond by 26%, with every clear sign right. Most of those levels' shifts are largely the band's own. No other host was checked, and so no oxide or nitride.", "definitions": "Strain and stress are positive in tension. The conventional cell's a lies along x and its b in the plane of x and y, and tensors are listed as xx, yy, zz, yz, xz and xy. The elastic dipole is minus the formation energy's slope in the strain, with the atoms' chemical potentials fixed. The relaxation volume is that energy's slope in the pressure, where 1 Å³ is 6.24 meV/GPa. It's the crystal's change of volume at a fixed number of sites. An atom's listed neighbours are only its nearest, and may leave out bonds that are over about a tenth longer. So these volumes and the series leave out the new site that a vacancy's atom may take elsewhere, which its formation volume and enthalpy would include. A charged defect's values depend on where its electrons go, and have the Fermi level tied to the valence band's top unless they name the conduction band. Where a strain splits either edge, dipoles and slopes take its mean, while the series takes the highest valence state and the lowest conduction one. Under biaxial strain the crystal is a film on the named plane with a free face, and under uniaxial stress a bar along the named direction with free sides, both by linear elasticity. Slopes are for the printed orientation under each equivalent plane or direction. The series takes at each sign the one that lowers the energy most, as if the defect could turn. Each charge is oriented and turned by itself, so the difference of two charges' printed slopes needn't be a level's.", "notes": ["At the charge +2: In the search this pair lay above its separated parts at every Fermi level, so it isn't bound, and would last only while they can't move.", "By the search it can also take the charge +3, at which it wasn't strained.", "At a biaxial strain of -2% in HSE06, the charge 0 may have changed its form, as an atom moved 0.87 Å and its energy is 34 meV higher than the stresses account for."], "host_crystal": {"space_group": "F-43m", "a_b_c_Å": {"HSE06": [5.902, 5.902, 5.902], "DD-r²SCAN": [5.892, 5.892, 5.892], "r²SCAN": [5.907, 5.907, 5.907]}, "volume_per_atom_Å3": {"HSE06": 25.7, "DD-r²SCAN": 25.57, "r²SCAN": 25.76}, "bulk_modulus_GPa": {"HSE06": 69, "DD-r²SCAN": 71, "r²SCAN": 68}, "elastic_constants_in_HSE06_GPa": {"C11": 100, "C12": 54, "C44": 47}, "band_gap_eV": {"HSE06": 1.36, "DD-r²SCAN": 1.53, "r²SCAN": 1.03}, "gap_under_pressure_meV_per_GPa": {"HSE06": 88.5, "DD-r²SCAN": 87.7, "r²SCAN": 85.5}, "dipole_to_add_per_unit_charge_for_the_conduction_band_in_HSE06_eV": [6.1, 6.1, 6.1, 0.0, 0.0, 0.0]}, "states": [{"charge": 2, "net_spin_μB": 0, "structure_in_HSE06": {"point_group_within_0.04_Å": "3m", "in_words": "One Si has 3 P at 2.36 Å, and lies 0.19 Å from a site of In, which in the perfect crystal has 4 neighbours at a mean 2.56 Å. A site of P, which in the perfect crystal has 4 neighbours at a mean 2.56 Å, is empty, with 1 Si at 2.36 Å and 3 In at 2.98 Å from its middle. The host's other largest moves are In by 0.42 Å, In by 0.42 Å and In by 0.42 Å.", "nearest_atoms_Å": ["Si 0.68 -0.68 -0.68", "P -0.48 -2.13 -2.13", "P 2.13 0.48 -2.13", "P 2.13 -2.13 0.48", "In -2.39 2.39 -1.05", "In 1.05 2.39 2.39", "In -2.39 -1.05 2.39"]}, "Bader_charges_and_volumes_in_HSE06": "Si +0.97 e and 27.6 Å³; the perfect host's In +0.99 e and 21.4 Å³; the perfect host's P -0.99 e and 30.0 Å³", "elastic_dipole_eV": {"HSE06": [-0.9, -0.9, -0.9, 1.4, -1.4, -1.4], "DD-r²SCAN": [-1.5, -1.5, -1.5, 1.4, -1.4, -1.4], "r²SCAN": [-1.5, -1.5, -1.5, 1.4, -1.4, -1.4]}, "relaxation_volume_Å3": {"HSE06": -2.1, "DD-r²SCAN": -3.3, "r²SCAN": -3.6}, "relaxation_volume_with_the_Fermi_level_at_the_conduction_band_Å3": {"HSE06": 26.3, "DD-r²SCAN": 24.8, "r²SCAN": 23.8}, "slopes_of_the_formation_energy": {"meV_per_%_of_biaxial_strain": {"(0 0 1), (0 1 0), (1 0 0)": {"HSE06": 8, "DD-r²SCAN": 13, "r²SCAN": 14}}, "meV_per_%_of_strain_under_uniaxial_stress": {"[1 1 0], [0 1 -1], [1 0 1]": {"HSE06": 19, "DD-r²SCAN": 21, "r²SCAN": 21}, "[1 -1 0], [1 0 -1], [0 1 1]": {"HSE06": -10, "DD-r²SCAN": -8, "r²SCAN": -7}}}}, {"charge": 1, "net_spin_μB": 1, "structure_in_HSE06": {"point_group_within_0.04_Å": "m", "in_words": "One Si has 3 P at 2.29 Å, and lies 0.20 Å from a site of In, which in the perfect crystal has 4 neighbours at a mean 2.56 Å. A site of P, which in the perfect crystal has 4 neighbours at a mean 2.56 Å, is empty, with 2 In at 2.13 Å, 1 Si at 2.76 Å and 1 In at 2.88 Å from its middle. The host's other largest moves are In by 0.49 Å, In by 0.49 Å and In by 0.33 Å. The largest moments, in μB, are 0.44 on Si.", "nearest_atoms_Å": ["Si -0.79 -0.80 0.79", "In -0.31 2.20 -1.96", "In 1.96 2.20 0.31", "P 0.61 -2.08 2.07", "P -2.07 -2.08 -0.61", "P -2.07 0.61 2.07", "In 2.48 -0.83 -2.48"]}, "Bader_charges_and_volumes_in_HSE06": "Si +1.38 e and 19.5 Å³", "elastic_dipole_eV": {"HSE06": [-10.4, -7.4, -10.4, -3.0, -6.7, 3.0], "DD-r²SCAN": [-10.8, -7.7, -10.8, -3.2, -6.7, 3.2], "r²SCAN": [-10.5, -7.7, -10.5, -3.1, -6.3, 3.1]}, "relaxation_volume_Å3": {"HSE06": -21.7, "DD-r²SCAN": -22.0, "r²SCAN": -22.5}, "relaxation_volume_with_the_Fermi_level_at_the_conduction_band_Å3": {"HSE06": -7.6, "DD-r²SCAN": -8.0, "r²SCAN": -8.8}, "slopes_of_the_formation_energy": {"meV_per_%_of_biaxial_strain": {"(0 0 1), (1 0 0)": {"HSE06": 66, "DD-r²SCAN": 67, "r²SCAN": 68}, "(0 1 0)": {"HSE06": 129, "DD-r²SCAN": 132, "r²SCAN": 126}}, "meV_per_%_of_strain_under_uniaxial_stress": {"[1 1 0], [0 1 -1]": {"HSE06": 2, "DD-r²SCAN": 1, "r²SCAN": 2}, "[1 -1 0], [0 1 1]": {"HSE06": 64, "DD-r²SCAN": 65, "r²SCAN": 65}, "[1 0 -1]": {"HSE06": -3, "DD-r²SCAN": -2, "r²SCAN": -1}, "[1 0 1]": {"HSE06": 131, "DD-r²SCAN": 133, "r²SCAN": 126}}}}, {"charge": 0, "net_spin_μB": 0, "structure_in_HSE06": {"point_group_within_0.04_Å": "m", "in_words": "One Si has 3 P at 2.36 to 2.38 Å, and lies on a site of In, which in the perfect crystal has 4 neighbours at a mean 2.56 Å. A site of P, which in the perfect crystal has 4 neighbours at a mean 2.56 Å, is empty, with 2 In at 2.11 Å, 1 Si at 2.44 Å and 1 In at 2.89 Å from its middle. The host's other largest moves are In by 0.55 Å, In by 0.55 Å, In by 0.33 Å and P by 0.31 Å.", "nearest_atoms_Å": ["Si -0.69 -0.73 0.69", "In -0.36 2.17 -1.82", "In 1.82 2.17 0.36", "P 0.47 -2.15 2.17", "P -2.17 -2.15 -0.47", "P -2.13 0.51 2.13", "In 2.36 -0.93 -2.36", "P -2.05 0.80 -3.43"]}, "Bader_charges_and_volumes_in_HSE06": "Si +0.95 e and 22.4 Å³", "elastic_dipole_eV": {"HSE06": [-12.9, -8.1, -12.9, -3.8, -7.1, 3.8], "DD-r²SCAN": [-13.4, -8.5, -13.4, -4.0, -7.1, 4.0], "r²SCAN": [-13.1, -8.4, -13.1, -4.0, -6.8, 4.0]}, "relaxation_volume_Å3": {"HSE06": -26.2, "DD-r²SCAN": -26.5, "r²SCAN": -27.0}, "slopes_of_the_formation_energy": {"meV_per_%_of_biaxial_strain": {"(0 0 1), (1 0 0)": {"HSE06": 72, "DD-r²SCAN": 72, "r²SCAN": 72}, "(0 1 0)": {"HSE06": 172, "DD-r²SCAN": 177, "r²SCAN": 169}}, "meV_per_%_of_strain_under_uniaxial_stress": {"[1 1 0], [0 1 -1]": {"HSE06": -3, "DD-r²SCAN": -5, "r²SCAN": -4}, "[1 -1 0], [0 1 1]": {"HSE06": 74, "DD-r²SCAN": 76, "r²SCAN": 76}, "[1 0 -1]": {"HSE06": 13, "DD-r²SCAN": 16, "r²SCAN": 16}, "[1 0 1]": {"HSE06": 157, "DD-r²SCAN": 159, "r²SCAN": 152}}}}], "levels": [{"transition": "(+2/+1)", "above_the_valence_band_eV": {"HSE06": 0.67, "DD-r²SCAN": 0.54, "r²SCAN": 0.28}, "growth_of_its_distance_from_the_valence_band_meV_per_GPa": {"HSE06": -123, "DD-r²SCAN": -117, "r²SCAN": -118}, "growth_of_its_distance_from_the_conduction_band_meV_per_GPa": {"HSE06": 211, "DD-r²SCAN": 205, "r²SCAN": 204}}, {"transition": "(+1/0)", "above_the_valence_band_eV": {"HSE06": 0.75, "DD-r²SCAN": 0.81, "r²SCAN": 0.56}, "growth_of_its_distance_from_the_valence_band_meV_per_GPa": {"HSE06": -28, "DD-r²SCAN": -28, "r²SCAN": -28}, "growth_of_its_distance_from_the_conduction_band_meV_per_GPa": {"HSE06": 116, "DD-r²SCAN": 116, "r²SCAN": 114}}], "agreement_of_the_methods": "Each of the defect's volumes and slopes has 3 methods. Of the 21 that aren't close to zero, they agree on every sign, and their range is a median 4% of the largest size. They agree on the order of the charges' volumes.", "series_in_HSE06": {"hydrostatic_pressure": {"volume_change_%": [-1.5, 0.0, 1.5], "pressure_GPa": [1.08, 0.0, -1.0], "band_gap_eV": [1.456, 1.364, 1.272], "charge_+2": {"change_in_formation_energy_meV": [-23, 0, 5], "the_same_at_the_conduction_band_meV": [160, 0, -180], "mean_distance_from_Si_to_its_3_nearest_P_Å": [2.349, 2.361, 2.374], "mean_distance_from_an_empty_site_of_P_to_its_neighbours_Å": [2.771, 2.825, 2.875]}, "charge_+1": {"change_in_formation_energy_meV": [-153, 0, 130], "the_same_at_the_conduction_band_meV": [-61, 0, 37], "mean_distance_from_Si_to_its_3_nearest_P_Å": [2.278, 2.287, 2.295], "mean_distance_from_an_empty_site_of_P_to_its_neighbours_Å": [2.432, 2.478, 2.522]}, "charge_0": {"change_in_formation_energy_meV": [-183, 0, 158], "mean_distance_from_Si_to_its_3_nearest_P_Å": [2.354, 2.367, 2.38], "mean_distance_from_an_empty_site_of_P_to_its_neighbours_Å": [2.343, 2.387, 2.426]}, "(+2/+1)_above_the_valence_band_eV": [0.537, 0.666, 0.791], "(+1/0)_above_the_valence_band_eV": [0.723, 0.753, 0.781], "notes": ["At +1.5%, the two levels of the charge +1 are in reverse order, so it isn't stable at any Fermi level there."]}, "biaxial_strain_on_(0 0 1)_unless_another_is_named": {"strain_%": [-2.0, -1.0, 0.0, 1.0, 2.0], "stress_GPa": [-2.05, -0.99, 0.0, 0.94, 1.82], "volume_change_per_unit_strain": 0.93, "band_gap_eV": [1.398, 1.384, 1.364, 1.24, 1.119], "rise_of_the_valence_top_beyond_its_mean_slope_meV": [75, 36, 0, 66, 127], "what_spin–orbit_coupling_would_add_to_that_rise_meV": [-3, -2, 0, -21, -28], "charge_+2": {"change_in_formation_energy_meV": [82, 52, 0, 130, 232], "the_same_at_the_conduction_band_meV": [149, 91, 0, -119, -259], "mean_distance_from_Si_to_its_3_nearest_P_Å": [2.344, 2.353, 2.361, 2.37, 2.379], "mean_distance_from_an_empty_site_of_P_to_its_neighbours_Å": [2.751, 2.792, 2.825, 2.857, 2.887]}, "charge_+1": {"plane": ["(0 1 0)", "(0 1 0)", null, "(0 0 1)", "(0 0 1)"], "change_in_formation_energy_meV": [-230, -105, 0, 122, 222], "the_same_at_the_conduction_band_meV": [-196, -85, 0, -2, -23], "mean_distance_from_Si_to_its_3_nearest_P_Å": [2.275, 2.281, 2.287, 2.292, 2.297], "mean_distance_from_an_empty_site_of_P_to_its_neighbours_Å": [2.448, 2.462, 2.478, 2.511, 2.542]}, "charge_0": {"plane": ["(0 1 0)", "(0 1 0)", null, "(0 0 1)", "(0 0 1)"], "change_in_formation_energy_meV": [-435, -188, 0, 63, 110], "mean_distance_from_Si_to_its_3_nearest_P_Å": [2.337, 2.361, 2.367, 2.376, 2.384], "mean_distance_from_an_empty_site_of_P_to_its_neighbours_Å": [2.228, 2.368, 2.387, 2.414, 2.441]}, "(+2/+1)_above_the_valence_band_eV": [0.354, 0.51, 0.666, 0.658, 0.656], "(+1/0)_above_the_valence_band_eV": [0.548, 0.669, 0.753, 0.694, 0.641], "notes": ["At +2%, the two levels of the charge +1 are in reverse order, so it isn't stable at any Fermi level there."]}, "uniaxial_stress_along_[1 1 0]_unless_another_is_named": {"strain_%": [-1.0, 0.0, 1.0], "stress_GPa": [-0.97, 0.0, 0.94], "volume_change_per_unit_strain": 0.46, "band_gap_eV": [1.339, 1.364, 1.302], "rise_of_the_valence_top_beyond_its_mean_slope_meV": [51, 0, 32], "what_spin–orbit_coupling_would_add_to_that_rise_meV": [-18, 0, -8], "charge_+2": {"direction": ["[1 1 0]", null, "[1 -1 0]"], "change_in_formation_energy_meV": [80, 0, 48], "the_same_at_the_conduction_band_meV": [29, 0, -77], "mean_distance_from_Si_to_its_3_nearest_P_Å": [2.355, 2.361, 2.363], "mean_distance_from_an_empty_site_of_P_to_its_neighbours_Å": [2.813, 2.825, 2.842]}, "charge_+1": {"direction": ["[1 0 1]", null, "[1 0 -1]"], "change_in_formation_energy_meV": [-84, 0, 23], "the_same_at_the_conduction_band_meV": [-109, 0, -39], "mean_distance_from_Si_to_its_3_nearest_P_Å": [2.282, 2.287, 2.287], "mean_distance_from_an_empty_site_of_P_to_its_neighbours_Å": [2.48, 2.478, 2.494]}, "charge_0": {"direction": ["[1 0 1]", null, "[1 1 0]"], "change_in_formation_energy_meV": [-161, 0, -8], "mean_distance_from_Si_to_its_3_nearest_P_Å": [2.361, 2.367, 2.368], "mean_distance_from_an_empty_site_of_P_to_its_neighbours_Å": [2.385, 2.387, 2.394]}, "(+2/+1)_above_the_valence_band_eV": [0.503, 0.666, 0.641], "(+1/0)_above_the_valence_band_eV": [0.675, 0.753, 0.722]}}, "run_times": ["r²SCAN relaxation and search for lower states of the perfect supercell, in the DFT code (256 atoms): 167 s on 32 vCPUs (AMD EPYC).", "r²SCAN relaxation, in the DFT code, 3 runs (255 atoms): 277 to 360 s each on 16 vCPUs (AMD EPYC 9755).", "HSE06 relaxation and search for lower states of the perfect supercell, in the DFT code (256 atoms): 72 s on one H200.", "HSE06 relaxation and search for lower states, in the DFT code, 3 runs (255 atoms): 69 to 78 s each on one H100.", "HSE06 relaxations and searches for lower states under strain of the perfect supercell, in the DFT code, 6 runs (256 atoms): 112 to 225 s each on one H200.", "HSE06 relaxations and searches for lower states under strain, in the DFT code, 3 runs (255 atoms): 526 to 564 s each on one H100.", "r²SCAN relaxation, in the DFT code, 2 runs (255 atoms): 266 to 584 s each on 32 vCPUs (AMD EPYC 9755).", "HSE06 relaxations and searches for lower states under strain of the perfect supercell, in the DFT code (256 atoms): 220 s on one H100.", "DD-r²SCAN relaxation and search for lower states of the perfect supercell, in the DFT code (256 atoms): 83 s on one H200.", "DD-r²SCAN relaxation and search for lower states, in the DFT code, 3 runs (255 atoms): 97 to 126 s each on one H100.", "r²SCAN relaxation and search for lower states, in the DFT code, 3 runs (255 atoms): 311 to 549 s each on 32 vCPUs (AMD EPYC 9755)."]}